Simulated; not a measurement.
{"property": "segregation of a dopant, solute or vacancy to a planar fault", "host": "GaAs", "host_structure": "zinc-blende", "fault": "antiphase boundary on (1 1 0)", "guest": "Y on a site of Ga, neutral", "series": ["Guests on sites of Ga at the antiphase boundary on (1 1 0) in zinc-blende GaAs"], "definition": "A segregation energy is that of the cell with the guest at a site, less that with it at the reference, 9.1 Å from the fault's middle. A negative one means that the fault binds the guest. The two elements change places across the boundary, so that as built like atoms bond, as many of each. As the clean fault relaxed, its two sides moved 0.3 Å sideways from the ideal structure's. The record is for this charge alone, which needn't be the stable one.", "method": "r²SCAN in VASP 6.6.1, with plane waves and PAW, in a fixed periodic cell of 216 sites, in which the faults lie 18 Å apart and the guest 11.3 Å from its images. The learned potential PET-MAD, which knows no charge, relaxed 20 starts, with the guest or its neighbours pushed off each site. r²SCAN relaxed every atom, from each ideal site and from a form off it, shaken and without symmetry. It took the PAW files As, Ga and Y_sv, and our own optimiser moved the atoms. Any Bader charges are critic2's, on VASP's grid, and any moments are within the PAW spheres. The plane waves had a cutoff of 350 eV, with Gaussian smearing of 0.01 eV, and energies are taken to zero width. The k-mesh was 2×2×1, shifted off Γ. Each final structure was run with and without spin, unless it had closed shells and a gap of over 0.4 eV, and the lower state kept. HSE06 and PBEsol repeated the main sites as single points on r²SCAN's structures, at 350 and 350 eV. The structures were scaled by 1.002 for PBEsol, which brings the pure host to that functional's own volume. HSE06 began from r²SCAN's spin, at the one k-point (¼, ¼, ¼) and with a coarser grid for the orbitals, and its energies add r²SCAN's change from those to its own mesh and grid. There is no spin–orbit coupling, and no vibration or temperature. Neighbours are listed out to 3.00 Å, or to 1.22 times the nearest one's distance if that is more. The clean fault's and the perfect crystal's values are from smaller cells, with their own meshes and cutoffs.", "known_errors": "No segregation energy has been checked against a measurement. Wider or longer cells moved ten guests' energies by 0.003 eV (3%) on average, and at most by 0.019. A search with about three times the starts, and harder shakes, changed one of 32 cases drawn at random by over 0.01 eV: an interstitial H, by 0.08. None of those guests had a lone pair. Any checks and tests that are quoted were made in another program, our DFT code, on like cells. On 33 cases in semiconductors, the two programs' segregation energies differed on average by 0.005 eV (2%) in r²SCAN and 0.004 (2%) in HSE06, and at most by 0.04 of 1.5 eV.", "doubts": ["Some of these results are doubtful; see the notes after them."], "segregation_energy_on_the_site_nearest_the_fault's_middle_eV": {"r2SCAN": 0.68, "HSE06": 0.754, "PBEsol": 0.407}, "agreement": "The methods agree on the sign. They span 0.347, or 57% of their mean size.", "lowest_site_near_the_fault": {"height_ang": -3.02, "segregation_energy_eV": {"r2SCAN": -0.18, "HSE06": -0.175, "PBEsol": -0.174}}, "sites": [{"height_ang": -0.95, "segregation_energy_eV": {"r2SCAN": 0.68, "HSE06": 0.754, "PBEsol": 0.407}, "r2SCAN": {"without_the_guest": {"neighbours_ang": "1 Ga at 2.415, 1 As at 2.460, 2 As at 2.480"}, "neighbours_ang": "2 As at 2.684, 1 Ga at 2.695, 1 As at 3.094, 2 As at 3.159, 1 As at 3.169", "move_off_the_site_ang": 1.03, "bader_charge_e": 1.7, "gap_on_a_mesh_that_misses_the_band_edges_eV": 1.2}}, {"height_ang": -3.02, "segregation_energy_eV": {"r2SCAN": -0.18, "HSE06": -0.175, "PBEsol": -0.174}, "r2SCAN": {"without_the_guest": {"neighbours_ang": "2 As at 2.452, 1 As at 2.465, 1 As at 2.487"}, "neighbours_ang": "2 As at 2.716, 1 As at 2.729, 1 As at 2.737", "move_off_the_site_ang": 0.11, "bader_charge_e": 1.8, "gap_on_a_mesh_that_misses_the_band_edges_eV": 1.37}}, {"height_ang": -5.05, "segregation_energy_eV": {"r2SCAN": -0.001}, "r2SCAN": {"without_the_guest": {"neighbours_ang": "1 As at 2.446, 1 As at 2.451, 2 As at 2.456"}, "neighbours_ang": "3 As at 2.711, 1 As at 2.717", "move_off_the_site_ang": 0.04, "bader_charge_e": 1.8, "gap_on_a_mesh_that_misses_the_band_edges_eV": 1.36}}, {"height_ang": -7.03, "segregation_energy_eV": {"r2SCAN": -0.086}, "r2SCAN": {"without_the_guest": {"neighbours_ang": "2 As at 2.455, 2 As at 2.462"}, "neighbours_ang": "2 As at 2.717, 2 As at 2.725", "move_off_the_site_ang": 0.08, "bader_charge_e": 1.8, "gap_on_a_mesh_that_misses_the_band_edges_eV": 1.39}}, {"height_ang": 9.05, "role": "the reference", "stands_at_eV": 0.0, "r2SCAN": {"without_the_guest": {"neighbours_ang": "4 As at 2.454"}, "neighbours_ang": "4 As at 2.714", "move_off_the_site_ang": 0.02, "bader_charge_e": 1.8, "gap_on_a_mesh_that_misses_the_band_edges_eV": 1.37}}], "relaxation_volume_at_the_reference_from_the_cell's_pressure_r2SCAN_ang3": 20.7, "clean_fault_r2SCAN": {"energy_mJ_per_m2": 497, "expansion_along_the_normal_ang": 0.044, "volume_for_each_site_ang3": 22.86}, "perfect_crystal_r2SCAN": {"space_group": "F-43m (216)", "unstrained_cell_to_which_the_indices_refer": {"a_ang": 5.672, "b_ang": 5.672, "c_ang": 5.672, "alpha": 90.0, "beta": 90.0, "gamma": 90.0}, "bulk_modulus_at_fixed_shape_and_sites_GPa": 74, "unstrained_gap_on_its_own_denser_mesh_eV": 0.98}, "structures_r2SCAN": {"about": "The atoms are those nearest the guest, in Å from it, with z along the fault's normal.", "cell_ang": [[0.0, 11.344, 0.0], [-12.032, 0.0, 0.0], [0.0, 0.0, 36.183]], "at_a_height_of_-0.95_ang": ["Y 0.000 0.000 0.000", "As -2.258 0.989 -1.061", "As 2.259 0.988 -1.062", "Ga 0.001 -2.538 0.906", "As 0.000 -1.695 -2.588", "As 2.057 2.105 1.148", "As -2.056 2.106 1.148", "As 0.001 -0.907 3.036", "Ga 0.001 3.542 1.035", "Ga -2.005 0.531 3.132", "Ga 2.006 0.531 3.132", "Ga -4.055 -0.648 -0.838", "Ga 4.056 -0.648 -0.837", "Ga 2.062 2.463 -3.008", "Ga -2.062 2.462 -3.009", "As -2.086 -3.749 1.221", "As 2.088 -3.749 1.222"], "at_the_reference": ["Y 0.000 0.000 0.000", "As 2.181 -1.613 -0.001", "As -2.182 -1.613 -0.001", "As 0.000 1.550 -2.227", "As -0.001 1.551 2.228", "Ga 4.035 -0.040 0.000", "Ga -4.036 -0.040 0.000", "Ga 2.037 2.869 -2.070", "Ga 2.036 2.870 2.069", "Ga -2.038 2.869 -2.070", "Ga -2.039 2.870 2.069", "Ga -0.002 -0.019 4.085", "Ga 0.000 -0.019 -4.086", "Ga 2.044 -2.926 2.051", "Ga -2.047 -2.925 2.050", "Ga 2.046 -2.926 -2.052", "Ga -2.047 -2.925 -2.052"]}, "notes_on_the_results": {"doubts": ["The two farthest sites differ by 0.086 eV, or 13% of the largest energy near the fault, so the reference is that uncertain."]}, "run_times": ["r²SCAN relaxation of the perfect crystal, in VASP (2 atoms): 119 s on 16 vCPUs (AMD EPYC).", "a search of a boundary's structures on the learned potential PET-MAD (36 atoms): 44 s on 16 vCPUs (AMD EPYC).", "r²SCAN relaxation of a fault, with single points of it and of the perfect crystal, in VASP (36 atoms): 2,932 s on 32 vCPUs (AMD EPYC).", "a search of a guest's sites and forms on the learned potential PET-MAD (216 atoms): 128 s on 16 vCPUs (Intel Xeon).", "r²SCAN runs of the wide cell without a guest, in VASP, 2 runs (216 atoms): 668 to 3,442 s each on 32 vCPUs (AMD EPYC, Intel Xeon).", "r²SCAN relaxation and single point of a guest at one site, in VASP, 10 runs (216 atoms): 2,511 to 8,682 s each on 32 vCPUs (AMD EPYC, Intel Xeon).", "HSE06 single points on r²SCAN's structures, in VASP, 3 runs (216 atoms): 3,169 to 5,130 s each on 32 vCPUs (AMD EPYC, Intel Xeon).", "PBEsol search for the perfect crystal's volume, in VASP (2 atoms): 22 s on 16 vCPUs (Intel Xeon).", "PBEsol single points on r²SCAN's structures, in VASP, 3 runs (216 atoms): 254 to 340 s each on 32 vCPUs (AMD EPYC)."]}